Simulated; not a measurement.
{"material": "Fm-3m Au(111) on Pnma TlAgTe(001)", "family": "metals on semiconductors and insulators", "design": {"substrate": "TlAgTe", "film": "Au", "fit": 1}, "method": "One abrupt interface between two stoichiometric slabs in vacuum, at 0 K, with the film strained to the substrate. Indices are on the axes of each space group's standard setting. Each crystal was relaxed beforehand in r²SCAN+rVV10 in VASP. The learned potential PET-MAD ranked its faces and endings, and with D3 chose the arrangement, and but for magnetic metals and some other magnets set the film's thinning and inner displacements and each slab's far face, which DFT holds as they are. r²SCAN+rVV10 in our DFT code (PAW, 480 eV, dipole correction) relaxed up to 6 Å on each side of the interface, and the same atoms of each slab alone, for up to three pairs of endings. The values are those of the pair with the highest work of separation less the cost of its two cuts, which is the potential's less what the bare slabs gain in DFT. Band edges are those of the unstrained bulk crystals in HSE06, plus any spin–orbit shift from r²SCAN in VASP, lined up by the atoms' potentials in each slab's middle, and followed to the interface along any field there.", "check_against_measurements": {"summary": "The barriers were compared with published measurements on 249 pairs, whatever face was measured and with a pair's two barriers related by its measured gap, and were 0.45 eV off for electrons and 0.53 for holes (root mean square), with the largest misses on wide gaps. Their differences between two substrates under one metal beat predicting none, though for electrons only narrowly without the gaps of over 5 eV, but those between two metals on one substrate didn't: they were 0.44 eV off against 0.38, though 70% of those measured at 0.2 eV or more had the right sign. The works were compared with those of 62 pairs, mostly from liquid drops on ceramics or glass and then raised by 28% (the median by which the solid metals' calculated surface energies exceed their liquids' measured surface tensions), and were 0.76 J/m² too high on average, most of all on nitrides, SiC and diamond, and their differences were worse than predicting none (1.04 against 0.54 J/m²). The dipole is unchecked. Where two metals' barriers were calculated to differ by 0.65 eV or more, the measured difference was typically a third of that, so a ranking of metals is the calculation's, and may not hold in real contacts. The 25 electron barriers that were calculated at 0.6 eV or less, with 1.5 eV or more for holes, were 0.5 eV too low on average. About a fifth of the library was added after this comparison: most of its magnets, ordered alloys and semimetals, every crystal of over 24 atoms, and those with Pr, Nd or a noble gas. Eleven electron barriers with those metals, seven of them Cr's, were then 0.77 eV off, or 0.43 without Cr on BN, which was 2.2 eV too low. Three more were stopped unfinished.", "properties": {"electron barrier": {"bar": "missed, with an error in a change of substrate of 0.63 eV, against a bar of 0.40 and 1.31 for predicting no change", "least_change_taken_as_resolved": "0.65 eV"}, "hole barrier": {"bar": "missed, with an error in a change of substrate of 0.80 eV, against a bar of 0.40 and 1.71 for predicting no change", "least_change_taken_as_resolved": "0.8 eV"}}, "failed": {"a barrier's change between two metals on one substrate": "an error of 0.44 eV, against a bar of 0.40 and 0.38 for predicting no change", "work of separation": "an error in a change of 1.04 J/m², against a bar of 0.45 and 0.54 for predicting no change"}}, "warnings": ["Spin–orbit coupling may close or invert TlAgTe's gap, which these edges don't allow for, so they may be out by a few tenths of an eV.", "Nothing tests how far the two crystals would react in time, or whether this interface could be grown. Other faces, endings or oxygen contents can give very different values."], "caution": "Some of these results are doubtful; see the notes after them.", "substrate": {"formula": "TlAgTe", "space_group": "Pnma", "lattice_lengths_A": [8.725, 4.876, 7.83], "face": "(001)", "cells_in_the_ending": 1, "outer_planes_before_relaxing": "Tl, AgTe at 0.6 Å, AgTe at 2.1 Å, Tl at 2.7 Å", "on_the_relaxed_bare_face": "each element's outermost atom lies at a depth of 0.0 Å for Tl, 0.7 Å for Te and 1.6 Å for Ag", "hse06_gap_eV": 0.88, "r2scan_rvv10_gap_without_spin_orbit_coupling_eV": 0.83, "spin_orbit_coupling_included": true, "bare_ionisation_energy_eV": 4.52, "bare_electron_affinity_eV": 3.64}, "film": {"formula": "Au", "space_group": "Fm-3m", "lattice_lengths_A": [4.112, 4.112, 4.112], "face": "(111)", "cells_in_the_ending": 1, "outer_planes_before_relaxing": "Au, Au at 2.4 Å", "note": "The lattice lengths are the unstrained crystal's, and the bare levels the strained film's.", "bare_work_function_eV": 5.24}, "fit": "6 cells of Au(111) on 1 of TlAgTe(001), with [1-21] along [010], in 42.5 Å² and 66 atoms; the film is strained by +0.0% and −3.2% in the plane and +2.1% along its normal", "values": {"electron_barrier_eV": 0.37, "hole_barrier_eV": 0.5, "work_of_separation_J_per_m2": 1.14, "shortest_distance_across_A": 2.83, "interface_dipole_eV": 1.23}, "standard_errors": {"work_of_separation_J_per_m2": 0.02, "electron_barrier_eV": 0.05, "hole_barrier_eV": 0.05, "interface_dipole_eV": 0.18, "shortest_distance_across_A": 0.03}, "definitions": {"electron_barrier_eV": "The substrate's conduction edge less the Fermi level.", "hole_barrier_eV": "The Fermi level less the substrate's valence edge.", "work_of_separation_J_per_m2": "The energy to part the interface into two relaxed slabs, with the film still strained.", "shortest_distance_across_A": "The shortest distance between an atom of the substrate and one of the film.", "interface_dipole_eV": "How far joining raises the film's levels against the substrate's, from where a common vacuum level puts them.", "standard_errors": "Rough allowances for tied endings, a field in a slab, charge in r²SCAN's bands or a semimetal's gap on the k-mesh. They aren't statistical, and leave out the method's own error."}, "search": ["the learned potential PET-MAD, with D3's dispersion, relaxed 30 placings of 3 pairs of endings, and has a work of separation of 0.99 J/m² for this one", "TlAgTe ends, before relaxing and in one cell of its face, in Tl, AgTe at 0.6 Å, AgTe at 2.1 Å, Tl at 2.7 Å"], "other_endings": ["in the same DFT with TlAgTe ending in Tl, AgTe at 1.8 Å, which ranks 0.00 J/m² behind: electron barrier 0.37 eV, hole barrier 0.51 eV, dipole +1.40 eV and work of separation 1.12 J/m², with a bare ionisation energy of 4.35 eV for TlAgTe and Au–Ag nearest across (its joined cell's furthest atom, of Tl, moved 4.85 Å; less sure, for a rearranged joined cell)", "in the same DFT with TlAgTe ending in AgTe, Tl at 0.7 Å, Tl at 1.9 Å, AgTe at 2.5 Å, which ranks 0.01 J/m² behind: electron barrier 0.48 eV, hole barrier 0.40 eV, dipole +0.87 eV and work of separation 1.17 J/m², with a bare ionisation energy of 4.76 eV for TlAgTe and Au–Ag nearest across (its joined cell's furthest atom, of Au, moved 0.27 Å)", "another pair of endings ties with the first, in this ranking or in the potential's alone, so its values could have come first"], "bonding": "shortest distance across 2.83 Å (Au–Ag, the film's atom first); contacts within 1.17 times their covalent radii and 0.7 Å of both atoms' shortest: Au–Ag 7.1 per nm² at 2.83–2.87 Å, Au–Tl 7.1 per nm² at 2.84–3.22 Å, Au–Te 7.1 per nm² at 2.91–3.11 Å", "structure": {"cell_A": [[4.876, 0.0, 0.0], [0.0, 8.725, 0.0], [0.0, 0.0, 48.0]], "symbols": "Tl Te Ag Ag Te Tl Tl Te Ag Ag Te Tl Tl Te Ag Ag Te Tl Tl Te Ag Ag Te Tl Tl Te Ag Ag Te Tl Tl Te Ag Ag Te Tl Au Au Au Au Au Au Au Au Au Au Au Au Au Au Au Au Au Au Au Au Au Au Au Au Au Au Au Au Au Au", "substrate_atoms": 36, "positions_from_the_learned_potential_A": [[3.66, 4.64, 6.84], [1.22, 6.62, 7.59], [1.23, 0.52, 8.51], [3.66, 7.45, 9.07], [3.66, 1.78, 9.14], [1.22, 4.19, 9.94], [1.22, 8.49, 11.34], [3.66, 6.0, 11.58], [3.66, 2.85, 11.75], [1.22, 5.79, 13.08], [1.22, 2.75, 13.26], [3.66, 0.11, 13.81], [3.66, 4.47, 14.99], [1.22, 7.11, 15.54], [1.22, 1.43, 15.72], [3.66, 7.3, 17.0], [3.66, 1.61, 17.17], [1.22, 4.25, 17.72], [1.22, 8.62, 18.91], [3.66, 5.98, 19.46], [3.66, 2.94, 19.63], [1.22, 5.79, 20.91], [1.22, 2.75, 21.09], [3.66, 0.11, 21.64], [3.66, 4.47, 22.82], [1.22, 7.11, 23.37], [1.22, 1.43, 23.55], [3.66, 7.16, 24.87], [3.66, 1.62, 25.0], [1.2, 4.27, 25.57], [1.24, 8.55, 26.57], [3.62, 5.93, 27.39], [3.65, 3.06, 27.41], [1.17, 5.99, 28.91], [1.23, 2.86, 28.99], [3.73, 0.26, 28.82], [4.4, 0.16, 41.16], [2.77, 0.16, 38.67], [3.58, 1.62, 36.24], [4.41, 0.16, 33.81], [2.72, 0.13, 31.48], [4.4, 3.07, 41.16], [2.77, 3.07, 38.67], [3.58, 4.53, 36.24], [4.38, 3.09, 33.78], [2.78, 3.1, 31.4], [1.97, 1.61, 41.16], [0.33, 1.61, 38.67], [1.14, 3.07, 36.24], [1.95, 1.63, 33.85], [0.3, 1.58, 31.39], [4.4, 5.98, 41.16], [2.77, 5.97, 38.67], [3.58, 7.43, 36.24], [4.38, 5.98, 33.77], [2.76, 6.01, 31.27], [1.97, 4.52, 41.16], [0.33, 4.52, 38.67], [1.14, 5.98, 36.24], [1.94, 4.54, 33.81], [0.29, 4.59, 31.3], [1.97, 7.43, 41.16], [0.33, 7.43, 38.67], [1.14, 0.16, 36.24], [1.95, 7.42, 33.85], [0.32, 7.44, 31.23]], "relaxed_positions_A": [[3.66, 4.64, 6.84], [1.22, 6.62, 7.59], [1.23, 0.52, 8.51], [3.66, 7.45, 9.07], [3.66, 1.78, 9.14], [1.22, 4.19, 9.94], [1.22, 8.49, 11.34], [3.66, 6.0, 11.58], [3.66, 2.85, 11.75], [1.22, 5.79, 13.08], [1.22, 2.75, 13.26], [3.66, 0.11, 13.81], [3.66, 4.47, 14.99], [1.22, 7.11, 15.54], [1.22, 1.43, 15.72], [3.66, 7.3, 17.0], [3.66, 1.61, 17.17], [1.22, 4.25, 17.72], [1.22, 8.62, 18.91], [3.66, 5.98, 19.46], [3.66, 2.94, 19.63], [1.22, 5.79, 20.91], [1.22, 2.75, 21.09], [3.66, 0.11, 21.64], [3.66, 4.47, 22.82], [1.22, 7.11, 23.37], [1.22, 1.43, 23.55], [3.66, 7.16, 24.88], [3.65, 1.62, 24.99], [1.2, 4.24, 25.55], [1.23, 8.5, 26.6], [3.6, 5.95, 27.4], [3.64, 3.08, 27.39], [1.15, 5.94, 28.94], [1.22, 2.83, 28.91], [3.7, 0.28, 28.85], [4.57, 0.15, 41.12], [2.94, 0.15, 38.63], [3.75, 1.61, 36.21], [4.45, 0.16, 33.8], [2.69, 0.12, 31.49], [4.57, 3.06, 41.12], [2.94, 3.06, 38.63], [3.75, 4.52, 36.21], [4.43, 3.09, 33.75], [2.73, 3.1, 31.38], [2.13, 1.61, 41.12], [0.5, 1.61, 38.63], [1.31, 3.07, 36.21], [2.0, 1.63, 33.83], [0.27, 1.58, 31.36], [4.57, 5.97, 41.12], [2.94, 5.97, 38.63], [3.75, 7.43, 36.21], [4.42, 5.97, 33.76], [2.74, 6.0, 31.28], [2.13, 4.52, 41.12], [0.5, 4.51, 38.63], [1.31, 5.97, 36.21], [1.99, 4.54, 33.8], [0.27, 4.57, 31.3], [2.13, 7.42, 41.12], [0.5, 7.42, 38.63], [1.31, 0.16, 36.21], [1.98, 7.41, 33.84], [0.29, 7.44, 31.24]], "largest_force_eV_per_A": 0.014}, "notes_on_the_results": {"known_limit": "Against measurements of liquid metals on crystals with a gap, this method's works of separation did worse than predicting no change. They are those of ideal, clean faces, and can be many times the measured ones, above all on diamond, SiC and nitrides. "}, "run_times": ["structure search with the learned potential PET-MAD and D3 (66 atoms): 169 s on 16 vCPUs (Intel Xeon).", "r²SCAN+rVV10 potentials and edges of a bulk crystal in our DFT code (12 atoms): 13 s on 16 vCPUs (AMD EPYC).", "HSE06 band edges of a bulk crystal in our DFT code (12 atoms): 20 s on 16 vCPUs (AMD EPYC).", "r²SCAN+rVV10 relaxation of a slab in our DFT code, 7 runs (30 to 66 atoms): 28 to 168 s each on 16 vCPUs (AMD EPYC).", "r²SCAN+rVV10 single point of a slab in our DFT code, 7 runs (30 to 66 atoms): 37 to 462 s each on 16 vCPUs (AMD EPYC, Intel Xeon)."]}